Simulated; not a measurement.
{"material": "P-3m1 HfS₂(0001) on P6₃mc ZnS(10-10)", "family": "junctions of semiconductors and insulators", "design": {"substrate": "ZnS P6_3mc", "film": "HfS2", "fit": 1}, "method": "One abrupt interface between two stoichiometric slabs in vacuum, at 0 K, with the film strained to the substrate. Each crystal was relaxed beforehand in r²SCAN+rVV10 in VASP. The learned potential PET-MAD ranked its faces and endings, and with D3 chose the arrangement, and but for a ferromagnet set the film's thinning and inner displacements and each slab's far face, which DFT holds as they are. r²SCAN+rVV10 in our DFT code (PAW, 480 eV, dipole correction) relaxed up to 6 Å on each side of the interface, and the same atoms of each slab alone, for up to three pairs of endings. The values are those of the pair with the highest work of separation less what its two cuts cost in the potential. Band edges are those of the unstrained bulk crystals in HSE06, plus any spin–orbit shift from r²SCAN in VASP, lined up by the atoms' potentials in each slab's middle, and followed to the interface along any field there.", "check_against_measurements": {"summary": "The valence offsets were compared with published measurements on 103 pairs, whatever face was measured, and the conduction offsets on 40, many of them derived from measured gaps. They were 0.91 and 0.93 eV off (root mean square). Half of the valence offsets were within 0.38 eV, but 19 missed by over 1 eV, and the worst by 3.9 eV. Sorted afterwards, those with a face that is said to be made neutral by a partly filled plane, or with a warning of a field, did no better than predicting no change, and those with a gap of over 6 eV were about 1.2 eV off. The work and the dipole are unchecked. About a fifth of the library was added after this comparison: most of its magnets, ordered alloys and semimetals, every crystal of over 24 atoms, and those with Pr, Nd or a noble gas.", "properties": {"valence offset": {"bar": "missed, with a mean error in a change of 0.92 eV, against a bar of 0.35 and 1.76 for predicting no change", "least_change_taken_as_resolved": "0.95 eV"}, "conduction offset": {"bar": "missed, with a mean error in a change of 0.70 eV, against a bar of 0.35 and 1.42 for predicting no change", "least_change_taken_as_resolved": "0.95 eV"}}}, "warnings": ["Nothing tests whether the two crystals would react, or whether this interface could be grown. Other faces, endings or oxygen contents can give very different values."], "caution": "Some of these results are doubtful; see the notes after them.", "substrate": {"formula": "ZnS", "space_group": "P6_3mc", "lattice_lengths_A": [3.796, 3.796, 12.425], "face": "(10-10)", "cells_in_the_ending": 1, "outer_planes_before_relaxing": "ZnS, Zn₂S₂ at 1.1 Å, ZnS at 2.2 Å", "hse06_gap_eV": 3.44, "spin_orbit_coupling_included": true, "bare_ionisation_energy_eV": 6.83, "bare_electron_affinity_eV": 3.39}, "film": {"formula": "HfS2", "space_group": "P-3m1", "lattice_lengths_A": [3.63, 3.63, 5.885], "face": "(0001)", "cells_in_the_ending": 1, "outer_planes_before_relaxing": "S, Hf at 1.4 Å, S at 2.9 Å", "hse06_gap_eV": 1.85, "spin_orbit_coupling_included": true, "bare_ionisation_energy_eV": 6.89, "bare_electron_affinity_eV": 5.04}, "fit": "4 cells of HfS₂(0001) on 1 of ZnS(10-10), with [11-20] along [1-210], in 47.2 Å² and 96 atoms; the film is strained by +4.6% and −1.2% in the plane and −0.8% along its normal", "values": {"valence_offset_eV": -0.72, "conduction_offset_eV": -2.31, "work_of_separation_J_per_m2": 0.29, "shortest_distance_across_A": 2.61, "interface_dipole_eV": -0.66, "alignment": "staggered (type II), with the lower conduction edge in HfS₂ and the higher valence edge in ZnS"}, "standard_errors": {}, "definitions": {"valence_offset_eV": "The film's valence edge less the substrate's.", "conduction_offset_eV": "The film's conduction edge less the substrate's.", "work_of_separation_J_per_m2": "The energy to part the interface into two relaxed slabs, with the film still strained.", "shortest_distance_across_A": "The shortest distance between an atom of the substrate and one of the film.", "interface_dipole_eV": "How far joining raises the film's levels against the substrate's, from where a common vacuum level puts them."}, "search": ["the learned potential PET-MAD, with D3's dispersion, relaxed 32 placings, and has a work of separation of 0.37 J/m² for this one", "ZnS ends, before relaxing and in one cell of its face, in ZnS, Zn₂S₂ at 1.1 Å, ZnS at 2.2 Å", "HfS₂ ends, before relaxing and in one cell of its face, in S, Hf at 1.4 Å, S at 2.9 Å"], "other_endings": [], "bonding": "shortest distance across 2.61 Å (S–Zn, the film's atom first); contacts within 1.17 times their covalent radii and 0.7 Å of both atoms' shortest: S–Zn 2.1 per nm² at 2.61 Å", "structure": {"cell_A": [[3.796, 0.0, 0.0], [0.0, 12.425, 0.0], [0.0, 0.0, 56.0]], "symbols": "Zn S Zn Zn S S Zn S Zn S Zn Zn S S Zn S Zn S Zn Zn S S Zn S Zn S Zn Zn S S Zn S Zn S Zn Zn S S Zn S Zn S Zn Zn S S Zn S S Hf S S Hf S S Hf S S Hf S S Hf S S Hf S S Hf S S Hf S S Hf S S Hf S S Hf S S Hf S S Hf S S Hf S S Hf S S Hf S", "substrate_atoms": 48, "positions_from_the_learned_potential_A": [[3.8, 2.66, 7.99], [3.79, 0.62, 7.31], [1.89, 12.23, 8.37], [1.89, 6.01, 9.11], [1.9, 9.95, 8.44], [1.9, 3.84, 8.54], [3.79, 9.54, 9.58], [3.79, 7.03, 9.69], [1.9, 2.98, 10.82], [1.9, 0.69, 10.69], [3.79, 12.41, 11.84], [0.0, 6.2, 11.9], [3.8, 10.08, 11.86], [3.8, 3.87, 11.83], [1.9, 9.32, 12.94], [1.9, 6.99, 12.94], [0.0, 3.11, 14.04], [0.0, 0.78, 14.04], [1.9, 12.42, 15.13], [1.9, 6.21, 15.13], [1.9, 10.1, 15.13], [1.9, 3.89, 15.13], [3.8, 9.32, 16.23], [3.8, 6.99, 16.23], [1.9, 3.11, 17.33], [1.9, 0.78, 17.33], [0.0, 12.42, 18.42], [0.0, 6.21, 18.42], [0.0, 10.1, 18.42], [0.0, 3.89, 18.42], [1.9, 9.32, 19.52], [1.9, 6.99, 19.52], [0.0, 3.11, 20.61], [0.0, 0.78, 20.61], [1.9, 12.41, 21.69], [1.9, 6.17, 21.7], [1.9, 10.09, 21.73], [1.9, 3.85, 21.7], [0.0, 9.24, 22.81], [0.0, 6.94, 22.74], [1.9, 3.26, 23.99], [1.9, 0.8, 23.91], [3.79, 12.24, 24.6], [0.0, 6.05, 24.96], [0.0, 10.05, 25.06], [0.0, 3.77, 25.1], [1.9, 9.04, 25.94], [1.9, 6.84, 25.94], [1.89, 1.68, 48.69], [3.79, 2.68, 47.29], [3.79, 0.59, 45.88], [1.89, 1.58, 42.86], [3.79, 2.59, 41.46], [3.79, 0.49, 40.05], [1.89, 1.58, 37.02], [3.79, 2.59, 35.61], [3.79, 0.49, 34.21], [1.9, 1.45, 31.09], [3.79, 2.5, 29.7], [0.0, 0.4, 28.23], [3.79, 11.0, 48.69], [1.89, 12.0, 47.29], [1.89, 9.9, 45.88], [3.79, 10.9, 42.86], [1.89, 11.91, 41.46], [1.89, 9.81, 40.05], [3.79, 10.9, 37.02], [1.89, 11.91, 35.61], [1.89, 9.81, 34.21], [0.0, 10.86, 31.11], [1.9, 11.83, 29.68], [1.9, 9.63, 28.36], [1.89, 7.89, 48.69], [3.79, 8.89, 47.29], [3.79, 6.8, 45.88], [1.89, 7.79, 42.86], [3.79, 8.8, 41.46], [3.79, 6.71, 40.05], [1.89, 7.79, 37.02], [3.79, 8.8, 35.61], [3.79, 6.71, 34.21], [1.9, 7.72, 31.29], [0.01, 8.64, 29.89], [0.0, 6.58, 28.56], [3.79, 4.78, 48.69], [1.89, 5.79, 47.29], [1.89, 3.69, 45.88], [3.79, 4.69, 42.86], [1.89, 5.7, 41.46], [1.89, 3.6, 40.05], [3.79, 4.69, 37.02], [1.89, 5.7, 35.61], [1.89, 3.6, 34.21], [0.0, 4.49, 31.26], [1.9, 5.56, 29.92], [1.9, 3.57, 28.37]], "relaxed_positions_A": [[3.8, 2.66, 7.99], [3.79, 0.62, 7.31], [1.89, 12.23, 8.37], [1.89, 6.01, 9.11], [1.9, 9.95, 8.44], [1.9, 3.84, 8.54], [3.79, 9.54, 9.58], [3.79, 7.03, 9.69], [1.9, 2.98, 10.82], [1.9, 0.69, 10.69], [3.79, 12.41, 11.84], [0.0, 6.2, 11.9], [3.8, 10.08, 11.86], [3.8, 3.87, 11.83], [1.9, 9.32, 12.94], [1.9, 6.99, 12.94], [0.0, 3.11, 14.04], [0.0, 0.78, 14.04], [1.9, 12.42, 15.13], [1.9, 6.21, 15.13], [1.9, 10.1, 15.13], [1.9, 3.89, 15.13], [3.8, 9.32, 16.23], [3.8, 6.99, 16.23], [1.9, 3.11, 17.33], [1.9, 0.78, 17.33], [0.0, 12.42, 18.42], [0.0, 6.21, 18.42], [0.0, 10.1, 18.42], [0.0, 3.89, 18.42], [1.9, 9.32, 19.52], [1.9, 6.99, 19.52], [0.0, 3.11, 20.61], [0.0, 0.78, 20.61], [1.9, 12.42, 21.68], [1.9, 6.17, 21.69], [1.9, 10.09, 21.74], [1.9, 3.85, 21.7], [0.0, 9.22, 22.78], [0.0, 6.94, 22.76], [1.9, 3.27, 23.99], [1.9, 0.8, 23.91], [3.8, 12.25, 24.58], [0.0, 6.02, 24.96], [0.0, 10.05, 25.05], [0.0, 3.74, 25.12], [1.9, 9.02, 25.85], [1.9, 6.83, 25.96], [1.9, 1.68, 48.72], [3.79, 2.68, 47.31], [3.79, 0.59, 45.91], [1.9, 1.58, 42.89], [3.8, 2.59, 41.48], [3.8, 0.5, 40.08], [1.9, 1.58, 37.05], [3.8, 2.59, 35.64], [3.8, 0.5, 34.24], [1.9, 1.46, 31.12], [3.8, 2.51, 29.71], [0.0, 0.39, 28.27], [3.8, 11.0, 48.72], [1.9, 12.0, 47.31], [1.9, 9.91, 45.91], [3.8, 10.9, 42.89], [1.9, 11.91, 41.48], [1.9, 9.82, 40.08], [3.8, 10.9, 37.05], [1.9, 11.91, 35.64], [1.9, 9.82, 34.24], [0.0, 10.85, 31.15], [1.9, 11.82, 29.72], [1.9, 9.64, 28.39], [1.9, 7.89, 48.72], [3.79, 8.9, 47.31], [3.79, 6.8, 45.91], [1.9, 7.8, 42.89], [3.8, 8.81, 41.48], [3.8, 6.71, 40.08], [1.9, 7.8, 37.05], [3.8, 8.81, 35.64], [3.8, 6.71, 34.24], [1.9, 7.72, 31.31], [0.0, 8.65, 29.9], [0.0, 6.59, 28.55], [3.8, 4.79, 48.72], [1.9, 5.79, 47.31], [1.9, 3.69, 45.91], [3.8, 4.69, 42.89], [1.9, 5.7, 41.48], [1.9, 3.6, 40.08], [3.8, 4.69, 37.05], [1.9, 5.7, 35.64], [1.9, 3.6, 34.24], [0.0, 4.5, 31.27], [1.9, 5.58, 29.9], [1.9, 3.56, 28.37]], "largest_force_eV_per_A": 0.014}, "notes_on_the_results": {"known_limit": "The library's P6₃mc ZnS is the 4H polytype, and not wurtzite, which has the same space group."}, "run_times": ["structure search with the learned potential PET-MAD and D3 (96 atoms): 175 s on 16 vCPUs (AMD EPYC).", "r²SCAN+rVV10 potentials and edges of a bulk crystal in our DFT code, 2 runs (3 to 8 atoms): 5 to 7 s each on 16 vCPUs (AMD EPYC).", "HSE06 band edges of a bulk crystal in our DFT code, 2 runs (3 to 8 atoms): 8 to 20 s each on 16 vCPUs (AMD EPYC, Intel Xeon).", "r²SCAN+rVV10 relaxation of a slab in our DFT code, 3 runs (48 to 96 atoms): 33 to 181 s each on 16 vCPUs (AMD EPYC, Intel Xeon).", "r²SCAN+rVV10 single point of a slab in our DFT code, 3 runs (48 to 96 atoms): 22 to 88 s each on 16 vCPUs (AMD EPYC)."]}